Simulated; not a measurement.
{"formula": "LaOF", "space_group": "P4/nmm", "property": "elastic stiffness", "method": {"name": "r²SCAN, from the stresses under strains of about 1% with the atoms relaxed, at 0 K", "program": "dft", "known_error": "In our tests of r²SCAN on semiconductors and insulators without moments, the bulk modulus was typically 6% from the measured one (167 crystals), and the shear modulus 4%, mostly too high (57)."}, "notes": ["The constants are the independent ones, in Voigt's notation, with x along a and y in the plane of a and b.", "The first three moduli are a polycrystal's, as Hill's means of Reuss's and Voigt's bounds, and they give the sound speeds and the Debye temperature. The hydrostatic bulk modulus is a single crystal's, in the limit of zero pressure. The minimum conductivity is Cahill's estimate of what vibrations alone would carry in the same solid fully disordered, at high temperature, and isn't the crystal's.", "An elastically stable crystal can still have unstable vibrations.", "The remaining notes are on the crystal's structure and ground state.", "The gap in r²SCAN is typically 20 to 30% too narrow, by our tests."], "values": {"bulk_modulus_GPa": 114, "shear_modulus_GPa": 51.9, "young_modulus_GPa": 135, "poisson_ratio": 0.3, "elastically_stable": true, "elastic_constants_GPa": {"C11": 186, "C12": 95.7, "C13": 68.5, "C33": 193, "C44": 40.7, "C66": 76.0}, "density_g_per_cm3": 5.97, "hydrostatic_bulk_modulus_GPa": 114, "bulk_modulus_bounds_GPa": [114, 115], "shear_modulus_bounds_GPa": [50.2, 53.7], "universal_anisotropy_index": 0.35, "bulk_over_shear_modulus": 2.2, "young_moduli_along_x_y_z_GPa": [131, 131, 160], "linear_compressibilities_along_x_y_z_per_TPa": [2.76, 2.76, 3.22], "longitudinal_sound_speed_km_per_s": 5.55, "transverse_sound_speed_km_per_s": 2.95, "mean_sound_speed_km_per_s": 3.3, "debye_temperature_K": 388, "minimum_lattice_thermal_conductivity_W_per_m_K": 1.0}, "measured": ["Measured on LaOF (CaF2 type, Fm-3m): density 6 g/cm³ (X-ray density from lattice constants, X-ray diffraction).", "Measured on LaOF (phase not stated): density 6.02 g/cm³."], "structure": {"origin_choice": 2, "cell": {"a": 4.077, "c": 5.826}, "sites": [["La", "2c", 0.25, 0.25, 0.2156], ["O", "2a", 0.75, 0.25, 0], ["F", "2b", 0.75, 0.25, 0.5]], "relaxed_in": "r²SCAN", "starting_structure": "a guess, made by putting other elements into another crystal's structure, and relaxing or resizing it with learned potentials"}, "ground_state": {"method": "r²SCAN", "program": "dft", "energy_above_hull_meV_per_atom": 0, "magnetic_order": "none"}, "notes_on_the_results": {"notes": ["The remaining notes are on the crystal's structure and ground state.", "The crystal's relaxation began in space group P2_1/c with 12 atoms in the primitive cell, and ended within 0.03 Å of the higher symmetry of space group P4/nmm."]}, "run_times": {"this_property": ["r²SCAN relaxation in a fixed cell for the elastic constants, 4 runs (6 atoms, 245 k-points, 5 steps): 23 to 30 s each on 4 vCPUs (Intel Xeon), summing to 1.7 min."]}}